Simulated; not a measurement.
{"capacitor": "A film of monoclinic (P2₁/c) ZrO₂ (001), 8 cation planes thick, at the polar bulk's lattice, between Mo(110) electrodes", "model": "It's a periodic stack at 0 K, which starts as one domain with abrupt, coherent interfaces, though the search may move their outermost anions. One slab of the electrode joins the film's top to the next image's bottom, which shorts the capacitor. The cell's area is 80.0 Å², each plane has 6 of the film's cations, and the electrodes are strained onto it. Below, the bulk is a crystal that is held at the film's lattice in the plane, and relaxed across it. Unless a change is named, the film starts stoichiometric, with each face ending in half of a plane of O, one for each outermost cation. Its twofold axis lies in the plane, along the polar bulk's long axis, and is listed first. Polarisation is counted from the cubic fluorite's, with every O kept between its two planes of cations.", "method": "Plane-wave PAW DFT in VASP 6.6.1 at 520 eV, with 2 irreducible k-points, Gaussian smearing of 0.15 eV and no spin. For each face the learned potential PET-MAD proposed structures, from a basin-hopping search of the registry and the outermost atoms' places, at one orientation of the electrode. Where it found several low ones, they were ranked by three DFT steps each, in a film of 6 cation planes whose middle was held as in the bulk. The whole stack's atoms and its third cell vector were then relaxed in r²SCAN+rVV10, with PET-MAD proposing the steps. Every other method is a single point on that structure. A barrier is the distance from the Fermi level to the film's band edge, extrapolated to its outermost cations along the straight line of the electrostatic potential at its middle's atoms, whose slope is the field. In a polar (001) fluorite that line is fitted with a tail from each face, which falls to 31% a plane, so its field is the one that the middle would have without the faces' distortions. r²SCAN+rVV10's edges are those of a crystal that repeats the film's middle, on a Γ-centred mesh and without spin–orbit coupling. Each other method's edges are those, moved by its difference from r²SCAN+rVV10 in the bulk. r²SCAN+rVV10, PBEsol, LDA and RPBE, whose gaps are too small, are each self-consistent in the whole stack, as is TASK, whose gap is wider. The values with HSE06's edges keep r²SCAN+rVV10's potential and Fermi level in the stack. The polarisation is the Berry phase of the crystal that repeats the middle, and the displacement field adds the electrons' response to the film's field, by PBEsol's optical permittivity. A layer's offset is null where it lacks a fifth or more of the bulk's anions. A contact is a pair within 1.2 times the sum of its covalent radii, and isn't a bond where anions lie between two metals.", "known_errors": "These ideal interfaces miss our marks against measured ones, which are rough, oxidised and full of defects. Our 52 barriers with HSE06's edges are a mean of 0.6 eV (28%) off, counting three that we couldn't calculate as wholly wrong, and their changes between electrodes 0.47 eV (94%), with 71% of signs right. In GaN the Fermi level always came out too near the valence band, by up to 1.2 eV. In our own tests, HSE06 in the whole stack differed from its edges alone by a mean of 0.15 eV, and by up to 0.7 (25%). An electrode twice as thick moved two stacks' barriers by up to 0.07 eV (3%), and Quantum ESPRESSO matched VASP's PBEsol barriers to a mean of 0.01 eV (under 1%). These energies have no measured values to be checked against. Faces of nearly the same energy can have very different barriers, and the search can miss a lower one. Between HfO₂, Hf₀.₅Zr₀.₅O₂ and ZrO₂ on one electrode, beyond the usual shift between those films, 30% of the barriers differed by over 0.25 eV (14% of their mean), and the worst by 2.5 eV, which can reverse the change on switching. So such a difference may come from the face that was found, and not from the film or electrode.", "numerical_checks": "The relaxation took 17 DFT points, and left a largest force of 0.025 eV/Å. A single point with spin ended with no moment over 0.05 µB. A finer k-mesh moves PBEsol's barriers by up to 0.011 eV (0.3% of its gap), and the voltage across the film from 0.037 to 0.037 V (by 0%).", "the_film's_bulk": {"lattice": "held at the film's in the plane", "atoms_in_its_cell": 12, "that_cell's_r²SCAN+rVV10_edges_A": [5.269, 5.059, 5.269], "angles_deg": [98.5, 90.0, 90.0], "gaps_eV": {"r²SCAN+rVV10": 4.23, "PBEsol": 3.68, "LDA": 3.64, "RPBE": 3.8, "TASK": 5.0, "HSE06": 5.33}, "the_polar_phase's_r²SCAN+rVV10_polarisation_across_the_film_uC_per_cm2": 54.3, "its_PBEsol_optical_permittivity": 5.43}, "the_electrodes": {"crystal": "bcc Mo", "face": "Mo(110)", "r²SCAN+rVV10_bulk_a_b_c_A": [3.14, 3.14, 3.14], "principal_strains_to_fit_the_film_percent": [3.0, 1.2], "atomic_planes": 5, "atoms_in_its_first_plane": {"Mo": 11}}, "against_the_polar_film": {"about": "Both capacitors have the same atoms and the polar bulk's lattice in the plane, and each has its own lowest interfaces.", "this_film": "It stays monoclinic.", "the_polar_film": "It stays polar, with 98% of the bulk's polarisation across its middle.", "energy_over_the_polar_capacitor_meV_per_formula_unit": {"r²SCAN+rVV10": -7.0, "PBEsol": -21.0, "LDA": -7.0, "RPBE": -67.0, "the_methods_agree_in_sign": "yes", "PBEsol_on_a_finer_k-mesh": -21.0}, "the_same_for_the_bulk_crystals_in_that_plane_meV_per_formula_unit": {"r²SCAN+rVV10": -30.0, "PBEsol": -46.0, "LDA": -37.0, "RPBE": -71.0}, "what_the_two_interfaces_and_the_field_add_to_that_difference_J_per_m2": {"r²SCAN+rVV10": 0.22, "PBEsol": 0.24, "LDA": 0.29, "RPBE": 0.03}}, "the_film": {"outcome": "It stays monoclinic.", "between_the_outermost_cation_planes_A": 18.28, "barriers_at_the_bottom_and_top_eV": {"HSE06's edges on r²SCAN+rVV10's line-up": {"for_electrons": [1.3, 1.34], "for_holes": [3.98, 3.94]}, "r²SCAN+rVV10": {"for_electrons": [0.92, 0.95], "for_holes": [3.27, 3.24]}, "PBEsol": {"for_electrons": [0.71, 0.74], "for_holes": [2.93, 2.89]}, "LDA": {"for_electrons": [0.66, 0.69], "for_holes": [2.94, 2.91]}, "RPBE": {"for_electrons": [0.79, 0.82], "for_holes": [2.97, 2.94]}, "TASK": {"for_electrons": [1.23, 1.27], "for_holes": [3.72, 3.68]}, "PBEsol_on_a_finer_k-mesh": {"for_electrons": [0.72, 0.76], "for_holes": [2.92, 2.88]}}, "upward_field_in_the_film_MV_per_cm": {"r²SCAN+rVV10": 0.2, "PBEsol": 0.2, "LDA": 0.2, "RPBE": 0.2, "TASK": 0.2}, "r²SCAN+rVV10_in_the_middle": {"upward_polarisation_of_its_structure_at_no_field_uC_per_cm2": 0.5, "upward_displacement_field_uC_per_cm2": 0.6, "strain_across_the_film_percent": 0.4}, "r²SCAN+rVV10_cation_planes_from_the_bottom": {"height_A": [0.0, 2.58, 5.21, 7.82, 10.44, 13.06, 15.69, 18.28], "cations'_offset_above_their_layer's_anions_A": [null, 0.0, 0.0, 0.0, 0.0, 0.0, 0.0, null], "that_offset_in_the_bulk_A": [0.0, 0.0, 0.0, 0.0, 0.0, 0.0, 0.0, 0.0], "states_at_the_Fermi_level_per_eV_and_cation": [0.11, 0.0044, 0.00032, 2.1e-05, 1.8e-05, 0.00028, 0.0042, 0.1], "cations'_mean_Bader_charge_e": [2.4, 2.67, 2.67, 2.67, 2.67, 2.67, 2.67, 2.41]}, "r²SCAN+rVV10_interfaces": {"bottom": {"outermost_cations_to_the_electrode's_first_plane_A": 2.74, "that_plane's_buckling_A": 0.52, "outermost_non-metals'_heights_beyond_those_cations_A": {"O": [0.28, 0.52, 0.58, 1.16, 1.3, 1.31]}, "contacts_from_the_film_to_the_electrode": [{"pair": "O–Mo", "per_nm2": 13.8, "shortest_and_mean_A": [2.07, 2.2]}, {"pair": "Zr–Mo", "per_nm2": 25.0, "shortest_and_mean_A": [2.83, 3.34]}], "Bader_charge_of_the_electrode's_nearer_half_e_per_nm2": 1.62, "outermost_non-metals'_mean_Bader_charges_e": {"O": -1.28}, "search": "PET-MAD relaxed 192 structures, and DFT tried 4. In J/m² over the chosen one they had 0.00, 0.00, 0.03, 0.09 in r²SCAN+rVV10, roughly, and -0.02, 0.00, 0.04, 0.04 on PET-MAD."}, "top": {"outermost_cations_to_the_electrode's_first_plane_A": 2.76, "that_plane's_buckling_A": 0.3, "outermost_non-metals'_heights_beyond_those_cations_A": {"O": [0.42, 0.56, 0.58, 1.15, 1.18, 1.29]}, "contacts_from_the_film_to_the_electrode": [{"pair": "O–Mo", "per_nm2": 12.5, "shortest_and_mean_A": [2.07, 2.19]}, {"pair": "Zr–Mo", "per_nm2": 22.5, "shortest_and_mean_A": [2.82, 3.3]}], "the_film_is_reconstructed_here": "Its atoms under the outermost cations lie up to 0.5 Å from the bulk's sites.", "Bader_charge_of_the_electrode's_nearer_half_e_per_nm2": 1.54, "outermost_non-metals'_mean_Bader_charges_e": {"O": -1.28}, "search": "PET-MAD relaxed 192 structures, and DFT tried 4. In J/m² over the chosen one they had 0.00, 0.02, 0.10, 0.08 in r²SCAN+rVV10, roughly, and 0.00, 0.02, 0.06, 0.09 on PET-MAD."}}, "r²SCAN+rVV10_structure": {"formula": "O96Zr48Mo55", "cell_A": [[5.269, 0.0, 0.0], [0.0, 15.177, 0.0], [2.603, -2.805, 32.426]], "only_these_atoms_are_printed": "those from 0.7 Å inside the outermost cations' planes to 3.7 Å outside", "atoms_x_y_z_A": "Mo 0.76 0.21 -2.92; Mo 2.12 7.36 -2.87; Mo 4.09 11.29 -2.85; Mo 1.67 9.96 -2.81; Mo 1.30 12.78 -2.80; Mo 3.02 1.78 -2.80; Mo 5.00 5.76 -2.75; Mo 2.55 4.53 -2.69; Mo 3.67 13.92 -2.63; Mo 4.45 8.61 -2.61; Mo 5.24 2.99 -2.40; O 1.49 6.15 -1.31; O 1.50 1.43 -1.30; O 1.33 11.44 -1.16; O 4.06 13.86 -0.58; O 4.51 8.35 -0.52; O 4.79 3.12 -0.28; Zr 0.18 0.11 -0.16; Zr 0.13 10.12 -0.09; Zr 0.19 5.01 -0.04; Zr 2.79 7.40 0.07; Zr 2.73 12.48 0.08; Zr 2.85 2.39 0.14; O 1.97 4.13 0.42; O 1.76 9.07 0.48; O 1.53 14.06 0.57; O 3.84 6.04 17.65; O 3.59 11.00 17.78; O 3.36 0.76 17.85; Zr 2.45 2.49 18.14; Zr 2.58 7.55 18.20; Zr 2.53 12.66 18.22; Zr 5.14 15.08 18.35; Zr 5.18 9.91 18.38; Zr 5.10 4.74 18.41; O 0.52 1.81 18.70; O 0.88 11.64 18.85; O 1.31 6.09 18.86; O 4.04 8.52 19.43; O 3.54 3.70 19.46; O 3.94 13.79 19.57; Mo 0.14 1.60 20.89; Mo 1.73 6.02 20.89; Mo 0.98 11.31 20.90; Mo 2.94 0.27 21.00; Mo 0.46 14.15 21.04; Mo 4.11 7.16 21.06; Mo 3.75 9.96 21.11; Mo 2.43 2.95 21.14; Mo 1.33 8.62 21.15; Mo 3.33 12.58 21.15; Mo 4.64 4.48 21.19"}}, "run_times": ["r²SCAN+rVV10 relaxation of the film's bulk crystal in VASP, 2 runs (12 atoms): 608 to 924 s each on 32 vCPUs (AMD EPYC).", "r²SCAN+rVV10, PBEsol, LDA, RPBE, TASK band edges of the film's bulk crystal in VASP, 2 runs (12 atoms): 92 to 101 s each on 32 vCPUs (AMD EPYC).", "HSE06 band edges of the film's bulk crystal in VASP, 2 runs (12 atoms): 2,387 to 3,858 s each on 32 vCPUs (AMD EPYC).", "r²SCAN+rVV10 Berry phases and PBEsol optical permittivity of the film's bulk crystal in VASP (12 atoms): 736 s on 32 vCPUs (AMD EPYC).", "r²SCAN+rVV10 relaxation of an electrode's bulk crystal in VASP (2 atoms): 164 s on 16 vCPUs (AMD EPYC).", "search for an interface's structure with the learned potential PET-MAD, 4 runs (127 atoms): 561 to 710 s each on 32 vCPUs (AMD EPYC, Intel Xeon).", "first relaxation of a capacitor with the learned potential PET-MAD, 16 runs (163 to 199 atoms): 13 to 131 s each on 8 vCPUs (AMD EPYC, Intel Xeon).", "r²SCAN+rVV10 relaxation of a capacitor in VASP, with steps from PET-MAD, 18 runs (163 to 199 atoms): 1,477 to 6,405 s each on 32 vCPUs (AMD EPYC, Intel Xeon).", "r²SCAN+rVV10 single point of a capacitor in VASP, with Bader charges by critic2, 2 runs (199 atoms): 1,055 to 1,140 s each on 32 vCPUs (AMD EPYC).", "PBEsol, LDA, RPBE single points of a capacitor in VASP, 2 runs (199 atoms): 934 to 1,703 s each on 32 vCPUs (AMD EPYC, Intel Xeon).", "PBEsol single point of a capacitor in VASP, 2 runs (199 atoms): 944 to 1,177 s each on 32 vCPUs (AMD EPYC).", "r²SCAN+rVV10 single point of a capacitor with spin in VASP, 2 runs (199 atoms): 2,459 to 3,468 s each on 32 vCPUs (AMD EPYC).", "TASK single point of a capacitor in VASP, 2 runs (199 atoms): 1,478 to 1,677 s each on 32 vCPUs (AMD EPYC).", "r²SCAN+rVV10 band edges and Berry phase of a crystal that repeats the film's middle in VASP, 2 runs (12 atoms): 98 to 120 s each on 32 vCPUs (AMD EPYC, Intel Xeon)."]}